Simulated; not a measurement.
{"series": "Tensile strength of grain boundaries in CoAl (CsCl type): symmetric tilt about [11-2]", "what_changes": "the tilt angle, which is 0° on (1-10)", "about": "These values are gathered from the members' own records, and the series may have further members that aren't given here. A pair of members is compared in the methods that have both. The methods disagree on it if two put it in opposite orders, each by more than any stated margin, and it's otherwise too close to tell if one is within that margin. Signs are counted likewise. A percentage is null where the mean size is within the margin. Agreement between methods doesn't show that they're right.", "quantities": [{"quantity": "the ideal tensile strength, in GPa", "methods_and_checks": ["Plane-wave PAW DFT in VASP 6.6.1 (our patched build, which its runs name), at 0 K, without vibrations or spin–orbit coupling. A periodic bicrystal is stretched along its boundaries' normal, with its width held at the bulk's and no shear strain, and its atoms are relaxed at each step. The strength is the highest normal stress on that path. r²SCAN, PBEsol and RPBE each have a path of their own, on their own lattice and with their own random shaking. The cell is too small for a crack or a dislocation to start locally, so this is an ideal strength, far above a real one. In our tests, other shaking and a finer k-mesh changed 15 strengths of six boundaries by a median 2%, but one by over 10% (Cu with Bi), and moved Cu's stresses before the peak by up to 9% of its strength, and Al's by about 5%. Merely rerunning an Ir boundary that rearranges changed its strength by up to 12%. Doubling the cell's narrow side lowered the strength of Mo's Σ5 (310) by 11%, and made the Σ3 (111) of Mo and W give way sooner too, but didn't change that of NiAl's Σ5 (310). A second code, our DFT code, with the unstretched cell's height and shear relaxed, gave seven r²SCAN strengths from 5% lower to 0.5% higher. Ideal strengths of grain boundaries have no lab check, as real ones fail from flaws at far lower stresses."], "members": [{"member": "102°, Σ5 (210)[001] symmetric tilt boundary"}, {"member": "180°, Σ3 (111)[1-10] symmetric tilt boundary"}]}, {"quantity": "its change from that of the perfect crystal, or of the weaker grain where they differ, in per cent", "methods_and_checks": ["Plane-wave PAW DFT in VASP 6.6.1 (our patched build, which its runs name), at 0 K, without vibrations or spin–orbit coupling. A periodic bicrystal is stretched along its boundaries' normal, with its width held at the bulk's and no shear strain, and its atoms are relaxed at each step. The strength is the highest normal stress on that path. r²SCAN, PBEsol and RPBE each have a path of their own, on their own lattice and with their own random shaking. The cell is too small for a crack or a dislocation to start locally, so this is an ideal strength, far above a real one. In our tests, other shaking and a finer k-mesh changed 15 strengths of six boundaries by a median 2%, but one by over 10% (Cu with Bi), and moved Cu's stresses before the peak by up to 9% of its strength, and Al's by about 5%. Merely rerunning an Ir boundary that rearranges changed its strength by up to 12%. Doubling the cell's narrow side lowered the strength of Mo's Σ5 (310) by 11%, and made the Σ3 (111) of Mo and W give way sooner too, but didn't change that of NiAl's Σ5 (310). A second code, our DFT code, with the unstretched cell's height and shear relaxed, gave seven r²SCAN strengths from 5% lower to 0.5% higher. Ideal strengths of grain boundaries have no lab check, as real ones fail from flaws at far lower stresses."], "members": [{"member": "102°, Σ5 (210)[001] symmetric tilt boundary"}, {"member": "180°, Σ3 (111)[1-10] symmetric tilt boundary"}]}]}